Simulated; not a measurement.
{"series": "Pairs of Al on a site of Zr with a defect on a site of O in polar Hf0.5Zr0.5O2 with its cations ordered, at the charge +3", "what_changes": "the partner", "about": "These values are gathered from the members' own records, and the series may have further members that aren't given here. A pair of members is compared in the methods that have both. The methods disagree on it if two put it in opposite orders, each by more than any stated margin, and it's otherwise too close to tell if one is within that margin. Signs are counted likewise. A percentage is null where the mean size is within the margin. Agreement between methods doesn't show that they're right.", "quantities": [{"quantity": "the relaxation volume with the Fermi level tied to the conduction band's edge, in Å³", "methods_and_checks": ["Plane-wave PAW DFT, from supercells' stresses, with each method on its own lattice. Against measurements, and as a share of their mean size, HSE06 missed the volumes of 12 dopants in Si, Ge, GaAs and diamond by 20% on average, the pressure shifts of 16 levels in Si, Ge, GaAs and InP by 19%, and the traceless dipoles of 6 defects in Si and diamond by 26%, with every clear sign right. Most of those levels' shifts are largely the band's own. No other host was checked, and so no oxide or nitride."], "members": [{"member": "C on a site of O", "HSE06": 9.5, "DD-r²SCAN": 9.7, "r²SCAN": 9.9}, {"member": "N on a site of O", "HSE06": 7.4, "DD-r²SCAN": 7.7, "r²SCAN": 7.7}], "agreement": {"margin": 0.7, "all methods": {"on_each_member's_sign": {"agree": 2, "disagree": 0}, "on_each_pair's_order": {"agree": 1, "disagree": 0}}, "DD-r²SCAN against HSE06": {"on_each_member's_sign": {"agree": 2, "disagree": 0}, "on_each_pair's_order": {"agree": 1, "disagree": 0}, "mean_difference": 0.25, "mean_absolute_difference_as_percent_of_the_mean_size": 3.0, "mean_absolute_difference_in_changes_between_members_as_percent_of_their_mean_size": 4.8}, "r²SCAN against HSE06": {"on_each_member's_sign": {"agree": 2, "disagree": 0}, "on_each_pair's_order": {"agree": 1, "disagree": 0}, "mean_difference": 0.35, "mean_absolute_difference_as_percent_of_the_mean_size": 4.1, "mean_absolute_difference_in_changes_between_members_as_percent_of_their_mean_size": 4.8}}}]}